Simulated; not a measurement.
{"property": "how strain changes a point defect's energies", "host": "θ-Al2O3", "formula": "Al2O3", "defect": "Mg on a site of Al paired with an interstitial H", "symbol": "Mg_Al–H_i", "method": "Plane-wave PAW DFT, in a supercell of 190 sites with one k-point away from Γ, Gaussian smearing of 0.01 eV and no symmetry, at 0 K and without vibrations, dispersion or spin–orbit coupling. Each charge starts from its own lowest site, structure and spin, which a search of many sites, rebonded shapes and random moves had found in r²SCAN and HSE06, without strain and with an older build. HSE06 relaxed the atoms to 0.005 eV/Å without strain, and to 0.01 at each strain of the series. DD-r²SCAN, r²SCAN and HSEsol each moved the atoms again, without strain. Each method has its own lattice and elastic constants, and its cutoff's middle is 510 eV in HSE06, 570 eV in DD-r²SCAN, 570 eV in r²SCAN and 570 eV in HSEsol. DD-r²SCAN is a dielectric-dependent global hybrid on r²SCAN, whose 33.2% of exact exchange is the inverse of r²SCAN's optical permittivity. Each relaxed cell was searched for lower electronic states, with an open shell's net spin held. A strained one starts from the unstrained structure and magnetic order, so another form may come lower under strain. Dipoles come from the stress less the perfect supercell's, averaged over the defect's own symmetry. Charged formation energies have Kumagai and Oba's correction, with r²SCAN's static permittivity and its slope in the strain. Their dipoles take the band edge's own slope, in place of the program's estimated offset.", "known_error": "Against measurements, and as a share of their mean size, HSE06 missed the volumes of 12 dopants in Si, Ge, GaAs and diamond by 20% on average, the pressure shifts of 16 levels in Si, Ge, GaAs and InP by 19%, and the traceless dipoles of 6 defects in Si and diamond by 26%, with every clear sign right. Most of those levels' shifts are largely the band's own. No other host was checked, and so no oxide or nitride.", "definitions": "Strain and stress are positive in tension. The conventional cell's a lies along x and its b in the plane of x and y, and tensors are listed as xx, yy, zz, yz, xz and xy. The elastic dipole is minus the formation energy's slope in the strain, with the atoms' chemical potentials fixed. The relaxation volume is that energy's slope in the pressure, where 1 Å³ is 6.24 meV/GPa. It's the crystal's change of volume at a fixed number of sites. An atom's listed neighbours are only its nearest, and may leave out bonds that are over about a tenth longer. A charged defect's values depend on where its electrons go, and have the Fermi level tied to the valence band's top unless they name the conduction band. Where a strain splits either edge, dipoles and slopes take its mean, while the series takes the highest valence state and the lowest conduction one. Under biaxial strain the crystal is a film on the named plane with a free face, and under uniaxial stress a bar along the named direction with free sides, both by linear elasticity. The values hold only for the printed form and its copies under the host's symmetry. Any form on an unlike site or along an unlike bond wasn't strained, though it can lie close in energy and have slopes of the other sign.", "notes": ["At the charge -2: In the search this pair lay above its separated parts at every Fermi level, so it isn't bound, and would last only while they can't move.", "All the methods share a supercell and k-point that needn't have the host's symmetry. Where an unpaired electron has nearly equal orbitals to choose from, that can pick one or turn the dipole.", "r²SCAN has no value for the charge +1, since a carrier spread over the supercell."], "host_crystal": {"space_group": "C2/m", "a_b_c_Å": {"HSE06": [11.802, 2.908, 5.615], "DD-r²SCAN": [11.706, 2.886, 5.578], "r²SCAN": [11.809, 2.91, 5.621], "HSEsol": [11.719, 2.894, 5.59]}, "β_in_HSE06_degrees": 104.1, "volume_per_atom_Å3": {"HSE06": 9.35, "DD-r²SCAN": 9.14, "r²SCAN": 9.37, "HSEsol": 9.19}, "bulk_modulus_GPa": {"HSE06": 203, "DD-r²SCAN": 219, "r²SCAN": 203, "HSEsol": 208}, "elastic_constants_in_HSE06_GPa": {"C11": 295, "C12": 123, "C13": 148, "C15": -30, "C22": 427, "C23": 72, "C25": 16, "C33": 443, "C35": 16, "C44": 81, "C46": 23, "C55": 112, "C66": 132}, "band_gap_eV": {"HSE06": 6.6, "DD-r²SCAN": 8.9, "r²SCAN": 5.57, "HSEsol": 6.65}, "gap_under_pressure_meV_per_GPa": {"HSE06": 45.4, "DD-r²SCAN": 45.2, "r²SCAN": 44.9, "HSEsol": 44.7}, "dipole_to_add_per_unit_charge_for_the_conduction_band_in_HSE06_eV": [8.7, 9.1, 10.5, 0.0, -1.7, 0.0]}, "states": [{"charge": 1, "net_spin_μB": 1, "structure_in_HSE06": {"point_group_within_0.04_Å": "1", "in_words": "One H lies between the sites, with 1 O at 0.98 Å. One Mg has 6 O at 1.94 to 2.16 Å, and lies on a site of Al, which in the perfect crystal has 6 neighbours at a mean 1.92 Å. The largest moments, in μB, are 0.74 on O.", "nearest_atoms_Å": ["H -0.68 -0.94 0.81", "Mg 0.68 0.94 -0.81", "O 0.23 -0.65 0.59", "O 2.55 0.96 -0.29", "O -1.25 0.96 -1.36", "O 0.79 -0.62 -2.09", "O 0.79 2.53 -2.11", "O 0.36 2.54 0.51"]}, "Bader_charges_and_volumes_in_HSE06": "H +0.61 e and 1.4 Å³; Mg +1.75 e and 4.4 Å³; the perfect host's Al +2.58 e and 3.3 Å³; the perfect host's O -1.72 e and 13.4 Å³", "elastic_dipole_eV": {"HSE06": [9.9, 11.4, 8.5, 0.6, 5.8, -0.7], "DD-r²SCAN": [11.0, 12.2, 8.9, 0.6, 6.1, -0.5], "HSEsol": [9.6, 11.1, 7.7, 0.8, 6.1, -0.7]}, "relaxation_volume_Å3": {"HSE06": 8.0, "DD-r²SCAN": 8.1, "HSEsol": 7.6}, "relaxation_volume_with_the_Fermi_level_at_the_conduction_band_Å3": {"HSE06": 15.3, "DD-r²SCAN": 15.3, "HSEsol": 14.8}, "slopes_of_the_formation_energy": {"meV_per_%_of_biaxial_strain": {"(0 0 1)": {"HSE06": -182, "DD-r²SCAN": -199, "HSEsol": -180}}, "meV_per_%_of_strain_under_uniaxial_stress": {"[1 0 0]": {"HSE06": -65, "DD-r²SCAN": -74, "HSEsol": -67}}}}, {"charge": 0, "net_spin_μB": 0, "structure_in_HSE06": {"point_group_within_0.1_Å": "1", "in_words": "One H lies between the sites, with 1 O at 0.98 Å. One Mg has 6 O at 1.96 to 2.18 Å, and lies on a site of Al, which in the perfect crystal has 6 neighbours at a mean 1.92 Å.", "nearest_atoms_Å": ["H -0.67 -0.99 0.78", "Mg 0.67 0.99 -0.78", "O 0.23 -0.68 0.55", "O 2.58 0.93 -0.37", "O 0.29 2.53 0.42", "O -1.25 0.93 -1.44", "O 0.80 2.51 -2.18", "O 0.81 -0.62 -2.13"]}, "Bader_charges_and_volumes_in_HSE06": "H +0.61 e and 1.4 Å³; Mg +1.75 e and 4.4 Å³", "elastic_dipole_eV": {"HSE06": [9.1, 9.6, 5.9, 0.9, 3.9, -0.9], "DD-r²SCAN": [9.6, 10.1, 6.0, 0.9, 4.1, -0.8], "r²SCAN": [9.1, 9.5, 5.7, 0.9, 3.9, -0.9], "HSEsol": [8.9, 9.5, 5.4, 1.0, 4.1, -1.0]}, "relaxation_volume_Å3": {"HSE06": 6.8, "DD-r²SCAN": 6.5, "r²SCAN": 6.6, "HSEsol": 6.5}, "slopes_of_the_formation_energy": {"meV_per_%_of_biaxial_strain": {"(0 0 1)": {"HSE06": -166, "DD-r²SCAN": -175, "r²SCAN": -165, "HSEsol": -165}}, "meV_per_%_of_strain_under_uniaxial_stress": {"[1 0 0]": {"HSE06": -63, "DD-r²SCAN": -67, "r²SCAN": -64, "HSEsol": -64}}}}, {"charge": -2, "net_spin_μB": 0, "structure_in_HSE06": {"point_group_within_0.1_Å": "m", "in_words": "One H lies between the sites, with 2 Al at 1.62 Å. One Mg has 6 O at 1.98 to 2.14 Å, and lies on a site of Al, which in the perfect crystal has 6 neighbours at a mean 1.92 Å.", "nearest_atoms_Å": ["H 0.23 0.00 -1.44", "Mg -0.23 0.00 1.44", "Al 1.16 -1.30 -1.19", "Al 1.16 1.30 -1.19", "O 1.72 0.00 1.78", "O -0.61 -1.59 2.63", "O -0.62 1.59 2.62", "O -2.15 0.00 0.73", "O -0.11 -1.63 0.06", "O -0.11 1.63 0.06"]}, "Bader_charges_and_volumes_in_HSE06": "H -0.79 e and 5.9 Å³; Mg +1.75 e and 4.4 Å³", "elastic_dipole_eV": {"HSE06": [15.9, 12.2, 15.2, 0.0, -2.4, 0.0], "DD-r²SCAN": [16.4, 12.6, 16.0, 0.0, -2.5, 0.0], "r²SCAN": [16.1, 12.2, 15.0, 0.0, -2.1, 0.0], "HSEsol": [15.9, 12.3, 15.1, 0.0, -2.4, 0.0]}, "relaxation_volume_Å3": {"HSE06": 11.4, "DD-r²SCAN": 11.0, "r²SCAN": 11.4, "HSEsol": 11.1}, "relaxation_volume_with_the_Fermi_level_at_the_conduction_band_Å3": {"HSE06": -3.1, "DD-r²SCAN": -3.5, "r²SCAN": -2.9, "HSEsol": -3.2}, "slopes_of_the_formation_energy": {"meV_per_%_of_biaxial_strain": {"(0 0 1)": {"HSE06": -199, "DD-r²SCAN": -203, "r²SCAN": -203, "HSEsol": -195}}, "meV_per_%_of_strain_under_uniaxial_stress": {"[1 0 0]": {"HSE06": -74, "DD-r²SCAN": -75, "r²SCAN": -77, "HSEsol": -73}}}}], "levels": [{"transition": "(+1/0)", "above_the_valence_band_eV": {"HSE06": 0.17, "DD-r²SCAN": 1.31, "HSEsol": 0.1}, "growth_of_its_distance_from_the_valence_band_meV_per_GPa": {"HSE06": -8, "DD-r²SCAN": -9, "HSEsol": -7}, "growth_of_its_distance_from_the_conduction_band_meV_per_GPa": {"HSE06": 53, "DD-r²SCAN": 55, "HSEsol": 52}}, {"transition": "(0/-2)", "above_the_valence_band_eV": {"DD-r²SCAN": 6.19, "r²SCAN": 4.08, "HSEsol": 5.04}, "growth_of_its_distance_from_the_valence_band_meV_per_GPa": {"HSE06": 15, "DD-r²SCAN": 14, "r²SCAN": 15, "HSEsol": 15}, "growth_of_its_distance_from_the_conduction_band_meV_per_GPa": {"HSE06": 31, "DD-r²SCAN": 31, "r²SCAN": 30, "HSEsol": 30}}], "agreement_of_the_methods": "Each of the defect's volumes and slopes has 3 to 4 methods. Of the 15 that aren't close to zero, they agree on every sign, and their range is a median 6% of the largest size. They agree on the order of the charges' volumes.", "series_in_HSE06": {"hydrostatic_pressure": {"volume_change_%": [-1.5, 0.0, 1.5], "pressure_GPa": [3.14, 0.0, -2.96], "band_gap_eV": [6.74, 6.601, 6.464], "charge_+1": {"change_in_formation_energy_meV": [151, 0, -152], "the_same_at_the_conduction_band_meV": [290, 0, -289], "mean_distance_from_H_to_its_1_nearest_O_Å": [0.982, 0.979, 0.976], "mean_distance_from_Mg_to_its_6_nearest_O_Å": [2.038, 2.05, 2.062]}, "charge_0": {"change_in_formation_energy_meV": [129, 0, -128], "mean_distance_from_H_to_its_1_nearest_O_Å": [0.984, 0.981, 0.978], "mean_distance_from_Mg_to_its_6_nearest_O_Å": [2.043, 2.056, 2.068]}, "charge_-2": {"change_in_formation_energy_meV": [220, 0, -216], "mean_distance_from_H_to_its_2_nearest_Al_Å": [1.613, 1.62, 1.627], "mean_distance_from_Mg_to_its_6_nearest_O_Å": [2.043, 2.055, 2.068]}, "(+1/0)_above_the_valence_band_eV": [0.151, 0.173, 0.197], "(0/-2)_above_the_valence_band_eV": [5.025, 4.936]}, "biaxial_strain_on_(0 0 1)": {"strain_%": [-2.0, -1.0, 0.0, 1.0, 2.0], "stress_GPa": [-8.42, -4.26, 0.0, 4.25, 8.42], "volume_change_per_unit_strain": 1.5, "band_gap_eV": [6.832, 6.719, 6.601, 6.475, 6.341], "rise_of_the_valence_top_beyond_its_mean_slope_meV": [-4, 0, 0, 0, -1], "charge_+1": {"change_in_formation_energy_meV": [373, 184, 0, -178, -354], "the_same_at_the_conduction_band_meV": [604, 302, 0, -304, -613], "mean_distance_from_H_to_its_1_nearest_O_Å": [0.984, 0.982, 0.979, 0.976, 0.974], "mean_distance_from_Mg_to_its_6_nearest_O_Å": [2.024, 2.037, 2.05, 2.063, 2.076]}, "charge_0": {"change_in_formation_energy_meV": [345, 169, 0, -163, -324], "mean_distance_from_H_to_its_1_nearest_O_Å": [0.987, 0.984, 0.981, 0.978, 0.975], "mean_distance_from_Mg_to_its_6_nearest_O_Å": [2.03, 2.043, 2.056, 2.069, 2.083]}, "charge_-2": {"change_in_formation_energy_meV": [402, 198, 0, -199, -403], "mean_distance_from_H_to_its_2_nearest_Al_Å": [1.598, 1.609, 1.62, 1.631, 1.641], "mean_distance_from_Mg_to_its_6_nearest_O_Å": [2.027, 2.04, 2.055, 2.071, 2.086]}, "(+1/0)_above_the_valence_band_eV": [0.146, 0.158, 0.173, 0.188, 0.203]}, "uniaxial_stress_along_[1 0 0]": {"strain_%": [-1.0, 0.0, 1.0], "stress_GPa": [-2.06, 0.0, 2.1], "volume_change_per_unit_strain": 0.44, "band_gap_eV": [6.627, 6.601, 6.574], "charge_+1": {"change_in_formation_energy_meV": [65, 0, -63], "the_same_at_the_conduction_band_meV": [91, 0, -90], "mean_distance_from_H_to_its_1_nearest_O_Å": [0.98, 0.979, 0.979], "mean_distance_from_Mg_to_its_6_nearest_O_Å": [2.047, 2.05, 2.052]}, "charge_0": {"change_in_formation_energy_meV": [64, 0, -62], "mean_distance_from_H_to_its_1_nearest_O_Å": [0.983, 0.981, 0.979], "mean_distance_from_Mg_to_its_6_nearest_O_Å": [2.053, 2.056, 2.058]}, "charge_-2": {"change_in_formation_energy_meV": [75, 0, -70], "mean_distance_from_H_to_its_2_nearest_Al_Å": [1.622, 1.62, 1.619], "mean_distance_from_Mg_to_its_6_nearest_O_Å": [2.051, 2.055, 2.059]}, "(+1/0)_above_the_valence_band_eV": [0.172, 0.173, 0.175]}}, "run_times": ["HSE06 relaxation and search for lower states of the perfect supercell, in the DFT code (190 atoms): 25 s on one H200.", "HSE06 relaxation and search for lower states, in the DFT code, 3 runs (191 atoms): 29 to 43 s each on one H100.", "HSE06 relaxations and searches for lower states under strain of the perfect supercell, in the DFT code, 3 runs (190 atoms): 43 to 73 s each on one H200.", "HSE06 relaxations and searches for lower states under strain, in the DFT code, 3 runs (191 atoms): 192 to 209 s each on one H100.", "DD-r²SCAN relaxation and search for lower states of the perfect supercell, in the DFT code (190 atoms): 34 s on one H200.", "DD-r²SCAN relaxation and search for lower states, in the DFT code, 3 runs (191 atoms): 36 to 51 s each on one H100.", "r²SCAN relaxation and search for lower states of the perfect supercell, in the DFT code (190 atoms): 121 s on 8 vCPUs (AMD EPYC).", "r²SCAN relaxation and search for lower states, in the DFT code, 3 runs (191 atoms): 156 to 772 s each on 8 vCPUs (AMD EPYC, Intel Xeon).", "HSEsol relaxation and search for lower states of the perfect supercell, in the DFT code (190 atoms): 33 s on one H200.", "HSEsol relaxation and search for lower states, in the DFT code, 3 runs (191 atoms): 40 to 56 s each on one H100."]}